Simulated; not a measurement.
{"formula": "Ba3Gd(BO3)3", "space_group": "R-3", "property": "Bader charges", "method": {"name": "r²SCAN, with Bader's analysis of the density", "program": "our DFT code", "known_error": "In our tests on over 100 crystals, our DFT code's and VASP's mean charges of an element differed by 0.01 e in the median, and by about 0.3 e at most, in perchlorates, where our DFT code's match a calculation with all the electrons."}, "notes": ["Sites are numbered by element in the order of the structure's list, and are given only where an element's atoms differ by 0.05 e or more.", "A Bader charge is not an oxidation state: in a salt it's usually smaller, and in an alloy it also counts how the atoms share the space.", "Our own script averages the atoms' charges, and gives any maximum of the density on a bond between two like atoms of a non-metal or metalloid to those atoms.", "The remaining notes are on the crystal's structure and ground state.", "The gap in r²SCAN is typically 20 to 30% too narrow, by our tests.", "r²SCAN can choose the wrong magnetic order, or give one to a crystal that really has none."], "caution": "The crystal's structure or ground state is in some doubt; see the notes after the results.", "values": {"mean_charges_e": {"Ba": 1.62, "Gd": 2.21, "B": 2.39, "O": -1.58}, "charges_of_unlike_sites_e": {"Gd1": 2.24, "Gd2": 2.18}, "mean_basin_volumes_Å3": {"Ba": 23.7, "Gd": 14.5, "B": 1.6, "O": 15.8}}, "structure": {"cell": {"a": 12.946, "c": 9.634}, "sites": [["Ba", "18f", 0.0403, 0.4679, 0.3092], ["Gd", "3a", 0, 0, 0], ["Gd", "3b", 0, 0, 0.5], ["B", "18f", 0.0576, 0.1956, 0.2361], ["O", "18f", 0.0067, 0.2591, 0.1875], ["O", "18f", 0.0409, 0.8815, 0.1475], ["O", "18f", 0.0532, 0.1694, 0.3766]], "relaxed_in": "r²SCAN", "starting_structure": "a guess, made by putting other elements into another crystal's structure, and relaxing or resizing it with learned potentials"}, "ground_state": {"method": "r²SCAN", "program": "our DFT code", "energy_above_hull_meV_per_atom": 0, "magnetic_order": "ferromagnetic", "kind_of_order_is_decided_in_this_method": false}, "notes_on_the_results": {"notes": ["The remaining notes are on the crystal's structure and ground state.", "The magnetic order is undecided, since the lowest states are too close to rank with confidence."]}, "run_times": {"this_property": ["Our DFT code, r²SCAN single point with Bader charges (32 atoms, 128 k-points, spin-polarised): 1.9 min on 16 vCPUs (Intel Xeon)."]}}